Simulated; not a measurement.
{"material": "I-42d CdSnAs₂(100) on Pbca PdSe₂(001)", "family": "junctions of semiconductors and insulators", "design": {"substrate": "PdSe2", "film": "CdSnAs2", "fit": 1}, "method": "One abrupt interface between two stoichiometric slabs in vacuum, at 0 K, with the film strained to the substrate. Indices are on the axes of each space group's standard setting. Each crystal was relaxed beforehand in r²SCAN+rVV10 in VASP. The learned potential PET-MAD ranked its faces and endings, and with D3 chose the arrangement, and but for magnetic metals and some other magnets set the film's thinning and inner displacements and each slab's far face, which DFT holds as they are. r²SCAN+rVV10 in our DFT code (PAW, 480 eV, dipole correction) relaxed up to 6 Å on each side of the interface, and the same atoms of each slab alone, for up to three pairs of endings. The values are those of the pair with the highest work of separation less the cost of its two cuts, which is the potential's less what the bare slabs gain in DFT. Band edges are those of the unstrained bulk crystals in HSE06, plus any spin–orbit shift, lined up by the atoms' potentials in each slab's middle, and followed to the interface along any field there. The spin–orbit shifts of PdSe₂ and CdSnAs₂ are HSE06's own, on that build. They're how far the whole zone's edges move, against the mean potential, when the coupling is turned on.", "check_against_measurements": {"summary": "The valence offsets were compared with published measurements on 103 pairs, whatever face was measured, and the conduction offsets on 40, many of them derived from measured gaps. They were 0.91 and 0.93 eV off (root mean square). Half of the valence offsets were within 0.38 eV, but 19 missed by over 1 eV, and the worst by 3.9 eV. Sorted afterwards, those with a face that is said to be made neutral by a partly filled plane, or with a warning of a field, did no better than predicting no change, and those with a gap of over 6 eV were about 1.2 eV off. The work and the dipole are unchecked. About a fifth of the library was added after this comparison: most of its magnets, ordered alloys and semimetals, every crystal of over 24 atoms, and those with Pr, Nd or a noble gas.", "properties": {"valence offset": {"bar": "missed, with a mean error in a change of 0.92 eV, against a bar of 0.35 and 1.76 for predicting no change", "least_change_taken_as_resolved": "0.95 eV"}, "conduction offset": {"bar": "missed, with a mean error in a change of 0.70 eV, against a bar of 0.35 and 1.42 for predicting no change", "least_change_taken_as_resolved": "0.95 eV"}}}, "known_limit": "Our DFT code often warns that a k-mesh, which is shifted off Γ, lacks the crystal's symmetry. For 107 bulk crystals with that warning, the HSE06 gaps were within 0.1 eV of VASP's. Its effect on the slabs is untested.", "warnings": ["Nothing tests how far the two crystals would react in time, or whether this interface could be grown. Other faces, endings or oxygen contents can give very different values."], "caution": "Some of these results are doubtful; see the notes after them.", "substrate": {"formula": "PdSe2", "space_group": "Pbca", "lattice_lengths_A": [5.777, 5.901, 7.745], "face": "(001)", "cells_in_the_ending": 1, "outer_planes_before_relaxing": "Se₂, Pd₂ at 0.7 Å, Se₂ at 1.4 Å", "on_the_relaxed_bare_face": "each element's outermost atom lies at a depth of 0.0 Å for Se and 0.8 Å for Pd", "hse06_gap_eV": 0.6, "r2scan_rvv10_gap_without_spin_orbit_coupling_eV": 0.07, "spin_orbit_coupling_included": true, "bare_ionisation_energy_eV": 5.09, "bare_electron_affinity_eV": 4.49}, "film": {"formula": "CdSnAs2", "space_group": "I-42d", "lattice_lengths_A": [6.121, 6.121, 11.989], "face": "(100)", "cells_in_the_ending": 1, "outer_planes_before_relaxing": "As₂, Cd₂Sn₂ at 1.5 Å (the cut goes through a plane of As₄, and leaves it partly filled, with As₂)", "on_the_relaxed_bare_face": "each element's outermost atom lies at a depth of 0.0 Å for As, 1.7 Å for Sn and 1.8 Å for Cd", "note": "The lattice lengths are the unstrained crystal's, and the bare levels the strained film's.", "hse06_gap_eV": 0.18, "r2scan_rvv10_gap_without_spin_orbit_coupling_eV": 0.05, "spin_orbit_coupling_included": true, "bare_ionisation_energy_eV": null, "bare_electron_affinity_eV": null}, "fit": "1 cell of CdSnAs₂(100) on 2 of PdSe₂(001), with [010] along [010], in 68.2 Å² and 136 atoms; the film is strained by −3.6% and −3.6% in the plane and +4.3% along its normal", "values": {"valence_offset_eV": 0.0, "conduction_offset_eV": -0.42, "work_of_separation_J_per_m2": 0.33, "shortest_distance_across_A": 2.74, "interface_dipole_eV": null, "alignment": "between types I and II, as the two valence edges are nearly level"}, "standard_errors": {"valence_offset_eV": 0.2, "conduction_offset_eV": 0.2, "interface_dipole_eV": null}, "definitions": {"valence_offset_eV": "The film's valence edge less the substrate's.", "conduction_offset_eV": "The film's conduction edge less the substrate's.", "work_of_separation_J_per_m2": "The energy to part the interface into two relaxed slabs, with the film still strained.", "shortest_distance_across_A": "The shortest distance between an atom of the substrate and one of the film.", "interface_dipole_eV": "How far joining raises the film's levels against the substrate's, from where a common vacuum level puts them.", "standard_errors": "Rough allowances for tied endings, a field in a slab, charge in r²SCAN's bands or a semimetal's gap on the k-mesh. They aren't statistical, and leave out the method's own error."}, "search": ["the learned potential PET-MAD, with D3's dispersion, relaxed 32 placings, and has a work of separation of 0.39 J/m² for this one", "PdSe₂ ends, before relaxing and in one cell of its face, in Se₂, Pd₂ at 0.7 Å, Se₂ at 1.4 Å", "CdSnAs₂ ends, before relaxing and in one cell of its face, in As₂, Cd₂Sn₂ at 1.5 Å (the cut goes through a plane of As₄, and leaves it partly filled, with As₂)"], "other_endings": [], "bonding": "shortest distance across 2.74 Å (As–Pd, the film's atom first); contacts within 1.17 times their covalent radii and 0.7 Å of both atoms' shortest: As–Pd 2.9 per nm² at 2.74–2.79 Å", "structure": {"cell_A": [[0.0, 5.901, 0.0], [-11.554, 0.0, 0.0], [0.0, 0.0, 61.44]], "symbols": "Se Se Pd Pd Se Se Se Se Pd Pd Se Se Se Se Pd Pd Se Se Se Se Pd Pd Se Se Se Se Pd Pd Se Se Se Se Pd Pd Se Se Se Se Pd Pd Se Se Se Se Pd Pd Se Se Se Se Pd Pd Se Se Se Se Pd Pd Se Se Se Se Pd Pd Se Se Se Se Pd Pd Se Se As As Cd Cd Sn Sn As As As As Cd Cd Sn Sn As As As As Cd Cd Sn Sn As As As As Cd Cd Sn Sn As As As As Cd Cd Sn Sn As As As As Cd Cd Sn Sn As As As As Cd Cd Sn Sn As As As As Cd Cd Sn Sn As As", "substrate_atoms": 72, "positions_from_the_learned_potential_A": [[-0.63, 5.23, 6.85], [-2.25, 2.28, 6.85], [-2.86, 0.04, 7.64], [-5.8, 2.99, 7.64], [-5.13, 0.72, 8.3], [-3.52, 3.67, 8.3], [-2.25, 0.69, 10.66], [-0.64, 3.64, 10.66], [-5.78, 0.0, 11.37], [-2.89, 2.95, 11.37], [-3.53, 5.2, 12.09], [-5.13, 2.25, 12.09], [-0.65, 5.2, 14.52], [-2.24, 2.25, 14.52], [-2.89, 0.0, 15.24], [-5.78, 2.95, 15.24], [-5.13, 0.7, 15.96], [-3.53, 3.65, 15.96], [-2.24, 0.7, 18.39], [-0.65, 3.65, 18.39], [-5.78, 0.0, 19.11], [-2.89, 2.95, 19.11], [-3.53, 5.2, 19.83], [-5.13, 2.25, 19.83], [-0.65, 5.2, 22.26], [-2.24, 2.25, 22.26], [-2.89, 0.0, 22.99], [-5.78, 2.95, 22.99], [-5.14, 0.7, 23.69], [-3.54, 3.64, 23.7], [-2.24, 0.82, 25.93], [-0.64, 3.71, 25.91], [-5.8, 0.17, 26.75], [-2.91, 3.08, 26.72], [-3.55, 5.4, 27.39], [-5.18, 2.4, 27.51], [-6.41, 5.23, 6.85], [-8.03, 2.28, 6.85], [-8.64, 0.04, 7.64], [-0.02, 2.99, 7.64], [-10.91, 0.72, 8.3], [-9.3, 3.67, 8.3], [-8.02, 0.69, 10.66], [-6.42, 3.64, 10.66], [0.0, 0.0, 11.37], [-8.67, 2.95, 11.37], [-9.31, 5.2, 12.09], [-10.91, 2.25, 12.09], [-6.42, 5.2, 14.52], [-8.02, 2.25, 14.52], [-8.67, 0.0, 15.24], [0.0, 2.95, 15.24], [-10.91, 0.7, 15.96], [-9.31, 3.65, 15.96], [-8.02, 0.7, 18.39], [-6.42, 3.65, 18.39], [0.0, 0.0, 19.11], [-8.67, 2.95, 19.11], [-9.31, 5.2, 19.83], [-10.91, 2.25, 19.83], [-6.42, 5.2, 22.26], [-8.02, 2.25, 22.26], [-8.67, 0.0, 22.99], [0.0, 2.95, 22.99], [-10.9, 0.69, 23.69], [-9.31, 3.65, 23.69], [-8.05, 0.84, 26.07], [-6.46, 3.79, 26.09], [-0.01, 0.07, 26.74], [-8.71, 3.1, 26.76], [-9.29, 5.34, 27.54], [-10.94, 2.34, 27.41], [-6.32, 5.82, 54.59], [-8.04, 1.7, 54.45], [-4.58, 0.53, 52.75], [-0.41, 4.44, 52.51], [-9.92, 0.48, 52.92], [-7.11, 3.82, 52.93], [-8.35, 5.29, 51.18], [-11.09, 2.29, 51.38], [-5.44, 2.54, 51.37], [-2.59, 5.39, 51.36], [-9.81, 3.82, 49.68], [-6.89, 1.04, 49.75], [-4.02, 3.92, 49.72], [-1.12, 0.99, 49.76], [-2.58, 2.42, 48.18], [-5.5, 5.38, 48.14], [-11.23, 5.37, 48.14], [-8.36, 2.42, 48.07], [-4.0, 0.93, 46.55], [-1.17, 3.92, 46.55], [-9.83, 0.95, 46.53], [-6.89, 3.89, 46.53], [-8.36, 5.37, 44.99], [-11.27, 2.43, 44.95], [-5.45, 2.42, 44.95], [-2.59, 5.37, 44.88], [-9.77, 3.88, 43.36], [-6.95, 0.97, 43.36], [-4.05, 3.9, 43.34], [-1.12, 0.94, 43.34], [-2.58, 2.42, 41.8], [-5.5, 5.38, 41.76], [-11.23, 5.37, 41.76], [-8.36, 2.42, 41.69], [-4.0, 0.93, 40.17], [-1.17, 3.92, 40.17], [-9.83, 0.95, 40.15], [-6.89, 3.89, 40.15], [-8.36, 5.37, 38.61], [-11.27, 2.43, 38.56], [-5.45, 2.42, 38.57], [-2.59, 5.37, 38.5], [-9.77, 3.88, 36.97], [-6.95, 0.97, 36.98], [-4.05, 3.9, 36.96], [-1.12, 0.94, 36.96], [-2.58, 2.42, 35.42], [-5.5, 5.38, 35.37], [-11.23, 5.37, 35.37], [-8.36, 2.42, 35.31], [-4.14, 1.1, 33.85], [-1.09, 3.83, 33.78], [-9.76, 0.9, 33.77], [-6.92, 3.88, 33.73], [-8.25, 5.44, 32.09], [-11.17, 2.34, 32.17], [-5.43, 2.51, 32.07], [-2.67, 5.44, 32.44], [-10.13, 4.24, 30.74], [-6.2, 0.48, 30.61], [-4.22, 4.36, 30.64], [-1.36, 1.01, 30.77], [-2.24, 3.12, 29.29], [-0.54, 4.96, 29.18]], "relaxed_positions_A": [[-0.63, 5.23, 6.85], [-2.25, 2.28, 6.85], [-2.86, 0.04, 7.64], [-5.8, 2.99, 7.64], [-5.13, 0.72, 8.3], [-3.52, 3.67, 8.3], [-2.25, 0.69, 10.66], [-0.64, 3.64, 10.66], [-5.78, 0.0, 11.37], [-2.89, 2.95, 11.37], [-3.53, 5.2, 12.09], [-5.13, 2.25, 12.09], [-0.65, 5.2, 14.52], [-2.24, 2.25, 14.52], [-2.89, 0.0, 15.24], [-5.78, 2.95, 15.24], [-5.13, 0.7, 15.96], [-3.53, 3.65, 15.96], [-2.24, 0.7, 18.39], [-0.65, 3.65, 18.39], [-5.78, 0.0, 19.11], [-2.89, 2.95, 19.11], [-3.53, 5.2, 19.83], [-5.13, 2.25, 19.83], [-0.65, 5.2, 22.26], [-2.24, 2.25, 22.26], [-2.89, 0.0, 22.99], [-5.78, 2.95, 22.99], [-5.13, 0.7, 23.7], [-3.54, 3.65, 23.7], [-2.26, 0.8, 25.96], [-0.64, 3.68, 25.93], [-5.8, 0.13, 26.71], [-2.88, 3.04, 26.77], [-3.57, 5.35, 27.41], [-5.16, 2.36, 27.5], [-6.41, 5.23, 6.85], [-8.03, 2.28, 6.85], [-8.64, 0.04, 7.64], [-0.02, 2.99, 7.64], [-10.91, 0.72, 8.3], [-9.3, 3.67, 8.3], [-8.02, 0.69, 10.66], [-6.42, 3.64, 10.66], [0.0, 0.0, 11.37], [-8.67, 2.95, 11.37], [-9.31, 5.2, 12.09], [-10.91, 2.25, 12.09], [-6.42, 5.2, 14.52], [-8.02, 2.25, 14.52], [-8.67, 0.0, 15.24], [0.0, 2.95, 15.24], [-10.91, 0.7, 15.96], [-9.31, 3.65, 15.96], [-8.02, 0.7, 18.39], [-6.42, 3.65, 18.39], [0.0, 0.0, 19.11], [-8.67, 2.95, 19.11], [-9.31, 5.2, 19.83], [-10.91, 2.25, 19.83], [-6.42, 5.2, 22.26], [-8.02, 2.25, 22.26], [-8.67, 0.0, 22.99], [0.0, 2.95, 22.99], [-10.9, 0.7, 23.7], [-9.31, 3.65, 23.69], [-8.04, 0.82, 26.05], [-6.47, 3.77, 26.08], [-0.04, 0.06, 26.76], [-8.71, 3.06, 26.74], [-9.32, 5.31, 27.51], [-10.94, 2.32, 27.44], [-6.3, 5.8, 54.71], [-8.02, 1.69, 54.58], [-4.56, 0.52, 52.87], [-0.39, 4.43, 52.63], [-9.89, 0.47, 53.05], [-7.09, 3.81, 53.05], [-8.32, 5.28, 51.3], [-11.07, 2.27, 51.5], [-5.42, 2.53, 51.49], [-2.56, 5.38, 51.48], [-9.78, 3.8, 49.8], [-6.86, 1.03, 49.88], [-3.99, 3.91, 49.85], [-1.09, 0.98, 49.88], [-2.56, 2.41, 48.31], [-5.47, 5.37, 48.26], [-11.2, 5.36, 48.26], [-8.34, 2.41, 48.2], [-3.97, 0.92, 46.67], [-1.15, 3.9, 46.67], [-9.8, 0.94, 46.65], [-6.87, 3.88, 46.66], [-8.33, 5.36, 45.12], [-11.25, 2.42, 45.07], [-5.42, 2.4, 45.07], [-2.56, 5.36, 45.01], [-9.75, 3.87, 43.48], [-6.92, 0.95, 43.48], [-4.03, 3.89, 43.46], [-1.09, 0.93, 43.46], [-2.56, 2.41, 41.93], [-5.47, 5.37, 41.88], [-11.2, 5.36, 41.88], [-8.34, 2.41, 41.81], [-3.97, 0.92, 40.29], [-1.15, 3.9, 40.29], [-9.8, 0.94, 40.27], [-6.87, 3.88, 40.27], [-8.33, 5.36, 38.74], [-11.25, 2.42, 38.69], [-5.42, 2.4, 38.69], [-2.56, 5.36, 38.62], [-9.75, 3.87, 37.1], [-6.92, 0.95, 37.1], [-4.03, 3.89, 37.08], [-1.09, 0.93, 37.08], [-2.56, 2.41, 35.55], [-5.47, 5.37, 35.5], [-11.2, 5.36, 35.5], [-8.34, 2.41, 35.43], [-4.14, 1.12, 33.97], [-1.07, 3.82, 33.89], [-9.73, 0.9, 33.91], [-6.9, 3.87, 33.85], [-8.26, 5.42, 32.23], [-11.14, 2.33, 32.32], [-5.43, 2.52, 32.18], [-2.67, 5.42, 32.59], [-10.19, 4.29, 30.91], [-6.18, 0.43, 30.79], [-4.17, 4.34, 30.77], [-1.34, 1.0, 30.96], [-2.21, 3.08, 29.43], [-0.56, 4.96, 29.31]], "largest_force_eV_per_A": 0.028}, "notes_on_the_results": {"warnings": ["CdSnAs₂'s bare levels, and so the dipole, are those of its partly filled plane, and may be far from a real surface's. So may the line-up, where the crystals hardly bond.", "In r²SCAN's narrower gaps the two crystals' bands overlap, so charge that passes between them may make the offsets too small.", "The comparison with measurements had no search of the whole zone, and took every spin–orbit shift from r²SCAN, so it doesn't test how the edges of PdSe₂ and CdSnAs₂ are found here."], "why_null": "Values of bare_ionisation_energy_eV, bare_electron_affinity_eV and interface_dipole_eV that aren't known to be sound are left out."}, "run_times": ["structure search with the learned potential PET-MAD and D3 (136 atoms): 232 s on 16 vCPUs (AMD EPYC).", "r²SCAN+rVV10 potentials and edges of a bulk crystal in our DFT code, 2 runs (8 to 12 atoms): 7 s each on 16 vCPUs (AMD EPYC).", "HSE06 band edges of a bulk crystal in our DFT code, 2 runs (8 to 12 atoms): 13 to 19 s each on 16 vCPUs (AMD EPYC).", "r²SCAN+rVV10 relaxation of a slab in our DFT code, 3 runs (64 to 136 atoms): 115 to 1,132 s each on 16 vCPUs (AMD EPYC).", "r²SCAN+rVV10 single point of a slab in our DFT code, 3 runs (64 to 136 atoms): 79 to 301 s each on 16 vCPUs (AMD EPYC).", "HSE06 band edges of PdSe₂, at listed points and over the zone, in our DFT code (12 atoms): 21 s on 16 vCPUs (AMD EPYC).", "HSE06 band edges of PdSe₂ over the zone, without and with spin–orbit coupling, each started from r²SCAN, in our DFT code (12 atoms): 339 s on 16 vCPUs (Intel Xeon).", "HSE06 band edges of CdSnAs₂, at listed points and over the zone, in our DFT code (8 atoms): 20 s on 16 vCPUs (Intel Xeon).", "HSE06 band edges of CdSnAs₂ over the zone, without and with spin–orbit coupling, each started from r²SCAN, in our DFT code (8 atoms): 168 s on 16 vCPUs (Intel Xeon)."]}